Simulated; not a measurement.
{"series": "Wet etching by OH⁻, with 3 further water molecules: MF₃–M′H₃", "what_changes": "the elements M and M′", "about": "These values are gathered from the members' own records, and the series may have further members that aren't given here. A pair of members is compared in the methods that have both. The methods disagree on it if two put it in opposite orders, each by more than any stated margin, and it's otherwise too close to tell if one is within that margin. Signs are counted likewise. A percentage is null where the mean size is within the margin. Agreement between methods doesn't show that they're right.", "quantities": [{"quantity": "the free-energy barrier at 25 °C, in kJ/mol, as the largest rise from the separate reactants, their complex or an intermediate", "methods_and_checks": ["Each cluster is a free molecule, whose name gives the bond that breaks after a dash, or as atoms 1 and 2 of its SMILES, and one step's rate isn't a film's etch rate. The functionals' values are def2-TZVPD single points by PySCF 2.15.1, in SMD water unless another continuum is named, on B3LYP-D4's structures, which a learned potential proposed, and with B3LYP-D4's vibrations. Any CCSD(T) is Psi4 1.11's DLPNO, with MP2's correction to the basis limit and ωB97M-V's solvation. The separate reactants are the cluster alone, and the etchant with its waters, each at 1 mol/L but for water, which is pure. Every method's barrier is along the path whose top is the lowest found by ωB97M-V, though it may start from a minimum beside that path, and every method's highest free energy is on that same path, which needn't be the lowest by the other methods. These calculations missed their check against measurements. ωB97M-V's barriers are 13 kJ/mol (17%) off on average for molecules in water, and order 49 of 53 clearly different pairs rightly, but its differences are about as far off as the measured ones are large. Against films' etch rates it's 27 kJ/mol (30%) off for Si, Ge and their compounds, and 44 (54%) too low for metals' oxides. It orders only 24 of 35 clear pairs of films rightly, and wrongly makes nitride faster than silica in dilute HF, and Ge slower than Si in H₂O₂.", "Water's own path also runs in such a bath, so a barrier above water's doesn't mean that this etchant slows the step."], "members": [{"member": "SiF₃–SiH₃", "note": "Associative.", "ωB97M-V": 72.4, "PBE0-D3(BJ)": 71.6, "r²SCAN-D4": 68.3, "LC-ωPBE-D3(BJ)": 91.6, "CCSD(T)": 76.0, "ωB97M-V in C-PCM": 67.6}, {"member": "SiF₃–GeH₃", "note": "Associative.", "ωB97M-V": 50.4, "PBE0-D3(BJ)": 50.6, "r²SCAN-D4": 46.8, "LC-ωPBE-D3(BJ)": 75.0, "CCSD(T)": 46.9, "ωB97M-V in C-PCM": 45.7}, {"member": "GeF₃–SiH₃", "note": "Associative.", "ωB97M-V": 154.2, "PBE0-D3(BJ)": 147.6, "r²SCAN-D4": 140.8, "LC-ωPBE-D3(BJ)": 160.5, "CCSD(T)": 167.8, "ωB97M-V in C-PCM": 148.5}, {"member": "GeF₃–GeH₃", "note": "Associative.", "ωB97M-V": 137.7, "PBE0-D3(BJ)": 134.0, "r²SCAN-D4": 125.2, "LC-ωPBE-D3(BJ)": 147.5, "ωB97M-V in C-PCM": 128.2}, {"member": "SiF₃–SnH₃", "note": "Associative. Its record lists a doubt.", "ωB97M-V": 35.8, "PBE0-D3(BJ)": 37.8, "r²SCAN-D4": 33.3, "LC-ωPBE-D3(BJ)": 38.1, "CCSD(T)": 38.2, "ωB97M-V in C-PCM": 40.5}, {"member": "GeF₃–SnH₃", "note": "Associative.", "ωB97M-V": 103.9, "PBE0-D3(BJ)": 100.3, "r²SCAN-D4": 88.3, "LC-ωPBE-D3(BJ)": 118.9, "ωB97M-V in C-PCM": 99.3}], "agreement": {"margin": 4.0, "all methods": {"on_each_member's_sign": {"agree": 6, "disagree": 0}, "on_each_pair's_order": {"agree": 15, "disagree": 0}}, "PBE0-D3(BJ) against ωB97M-V": {"on_each_member's_sign": {"agree": 6, "disagree": 0}, "on_each_pair's_order": {"agree": 15, "disagree": 0}, "mean_difference": -2.08, "mean_absolute_difference_as_percent_of_the_mean_size": 3.0, "mean_absolute_difference_in_changes_between_members_as_percent_of_their_mean_size": 6.5}, "r²SCAN-D4 against ωB97M-V": {"on_each_member's_sign": {"agree": 6, "disagree": 0}, "on_each_pair's_order": {"agree": 15, "disagree": 0}, "mean_difference": -8.62, "mean_absolute_difference_as_percent_of_the_mean_size": 9.3, "mean_absolute_difference_in_changes_between_members_as_percent_of_their_mean_size": 11.7}, "LC-ωPBE-D3(BJ) against ωB97M-V": {"on_each_member's_sign": {"agree": 6, "disagree": 0}, "on_each_pair's_order": {"agree": 15, "disagree": 0}, "mean_difference": 12.9, "mean_absolute_difference_as_percent_of_the_mean_size": 13.9, "mean_absolute_difference_in_changes_between_members_as_percent_of_their_mean_size": 17.6}, "ωB97M-V in C-PCM against ωB97M-V": {"on_each_member's_sign": {"agree": 6, "disagree": 0}, "on_each_pair's_order": {"agree": 15, "disagree": 0}, "mean_difference": -4.1, "mean_absolute_difference_as_percent_of_the_mean_size": 6.1, "mean_absolute_difference_in_changes_between_members_as_percent_of_their_mean_size": 8.4}, "CCSD(T) against ωB97M-V": {"on_each_member's_sign": {"agree": 4, "disagree": 0}, "on_each_pair's_order": {"agree": 6, "disagree": 0}, "mean_difference": 4.03, "mean_absolute_difference_as_percent_of_the_mean_size": 7.4, "mean_absolute_difference_in_changes_between_members_as_percent_of_their_mean_size": 13.9}}}, {"quantity": "the path's highest free energy above the separate reactants at 25 °C, in kJ/mol", "methods_and_checks": ["Each cluster is a free molecule, whose name gives the bond that breaks after a dash, or as atoms 1 and 2 of its SMILES, and one step's rate isn't a film's etch rate. The functionals' values are def2-TZVPD single points by PySCF 2.15.1, in SMD water unless another continuum is named, on B3LYP-D4's structures, which a learned potential proposed, and with B3LYP-D4's vibrations. Any CCSD(T) is Psi4 1.11's DLPNO, with MP2's correction to the basis limit and ωB97M-V's solvation. The separate reactants are the cluster alone, and the etchant with its waters, each at 1 mol/L but for water, which is pure. Every method's barrier is along the path whose top is the lowest found by ωB97M-V, though it may start from a minimum beside that path, and every method's highest free energy is on that same path, which needn't be the lowest by the other methods. These calculations missed their check against measurements. ωB97M-V's barriers are 13 kJ/mol (17%) off on average for molecules in water, and order 49 of 53 clearly different pairs rightly, but its differences are about as far off as the measured ones are large. Against films' etch rates it's 27 kJ/mol (30%) off for Si, Ge and their compounds, and 44 (54%) too low for metals' oxides. It orders only 24 of 35 clear pairs of films rightly, and wrongly makes nitride faster than silica in dilute HF, and Ge slower than Si in H₂O₂.", "Water's own path also runs in such a bath, so a barrier above water's doesn't mean that this etchant slows the step."], "members": [{"member": "SiF₃–SiH₃", "ωB97M-V": 41.1, "PBE0-D3(BJ)": 43.8, "r²SCAN-D4": 37.4, "LC-ωPBE-D3(BJ)": 45.7, "CCSD(T)": 45.8, "ωB97M-V in C-PCM": 44.5}, {"member": "SiF₃–GeH₃", "ωB97M-V": 42.0, "PBE0-D3(BJ)": 44.5, "r²SCAN-D4": 38.2, "LC-ωPBE-D3(BJ)": 46.3, "CCSD(T)": 46.8, "ωB97M-V in C-PCM": 45.0}, {"member": "GeF₃–SiH₃", "ωB97M-V": 83.5, "PBE0-D3(BJ)": 84.8, "r²SCAN-D4": 68.9, "LC-ωPBE-D3(BJ)": 95.9, "CCSD(T)": 106.1, "ωB97M-V in C-PCM": 70.8}, {"member": "GeF₃–GeH₃", "ωB97M-V": 75.2, "PBE0-D3(BJ)": 78.9, "r²SCAN-D4": 60.1, "LC-ωPBE-D3(BJ)": 90.1, "ωB97M-V in C-PCM": 48.6}, {"member": "SiF₃–SnH₃", "ωB97M-V": 35.8, "PBE0-D3(BJ)": 37.8, "r²SCAN-D4": 33.3, "LC-ωPBE-D3(BJ)": 38.1, "CCSD(T)": 38.2, "ωB97M-V in C-PCM": 40.5}, {"member": "GeF₃–SnH₃", "ωB97M-V": 51.2, "PBE0-D3(BJ)": 53.4, "r²SCAN-D4": 37.3, "LC-ωPBE-D3(BJ)": 67.7, "ωB97M-V in C-PCM": 46.6}], "agreement": {"margin": 4.0, "all methods": {"on_each_member's_sign": {"agree": 6, "disagree": 0}, "on_each_pair's_order": {"agree": 8, "disagree": 0, "too_close_to_tell": 7}}, "PBE0-D3(BJ) against ωB97M-V": {"on_each_member's_sign": {"agree": 6, "disagree": 0}, "on_each_pair's_order": {"agree": 14, "disagree": 0, "too_close_to_tell": 1}, "mean_difference": 2.4, "mean_absolute_difference_as_percent_of_the_mean_size": 4.4, "mean_absolute_difference_in_changes_between_members_as_percent_of_their_mean_size": 4.1}, "r²SCAN-D4 against ωB97M-V": {"on_each_member's_sign": {"agree": 6, "disagree": 0}, "on_each_pair's_order": {"agree": 11, "disagree": 0, "too_close_to_tell": 4}, "mean_difference": -8.93, "mean_absolute_difference_as_percent_of_the_mean_size": 16.3, "mean_absolute_difference_in_changes_between_members_as_percent_of_their_mean_size": 30.2}, "LC-ωPBE-D3(BJ) against ωB97M-V": {"on_each_member's_sign": {"agree": 6, "disagree": 0}, "on_each_pair's_order": {"agree": 14, "disagree": 0, "too_close_to_tell": 1}, "mean_difference": 9.17, "mean_absolute_difference_as_percent_of_the_mean_size": 16.7, "mean_absolute_difference_in_changes_between_members_as_percent_of_their_mean_size": 31.6}, "ωB97M-V in C-PCM against ωB97M-V": {"on_each_member's_sign": {"agree": 6, "disagree": 0}, "on_each_pair's_order": {"agree": 9, "disagree": 0, "too_close_to_tell": 6}, "mean_difference": -5.47, "mean_absolute_difference_as_percent_of_the_mean_size": 16.7, "mean_absolute_difference_in_changes_between_members_as_percent_of_their_mean_size": 60.7}, "CCSD(T) against ωB97M-V": {"on_each_member's_sign": {"agree": 4, "disagree": 0}, "on_each_pair's_order": {"agree": 5, "disagree": 0, "too_close_to_tell": 1}, "mean_difference": 8.62, "mean_absolute_difference_as_percent_of_the_mean_size": 17.0, "mean_absolute_difference_in_changes_between_members_as_percent_of_their_mean_size": 42.2}}}]}